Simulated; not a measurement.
{"formula": "RaZnPH", "space_group": "P3m1", "property": "band gap", "method": {"name": "HSE06, without phonons or spin–orbit coupling, but for the values that name the coupling", "program": "dft", "known_error": "In our tests on 150 semiconductors to which it gave 1 to 4 eV, HSE06 missed the measured gap by 0.3 eV on average, and was up to about 1 eV too narrow in ionic ones."}, "notes": ["The change that spin–orbit coupling makes to the gap is from HSE06 made self-consistent with it.", "The remaining notes are on the crystal's structure and ground state.", "Nearly all the compounds of Ra from which the hull is built are copies of like elements' compounds, so a missing competing phase is likelier than usual."], "structure": {"cell": {"a": 4.282, "c": 5.24}, "sites": [["Ra", "1a", 0, 0, 0], ["Zn", "1b", "1/3", "2/3", 0.4668], ["P", "1c", "2/3", "1/3", 0.5443], ["H", "1b", "1/3", "2/3", 0.14]], "relaxed_in": "r²SCAN", "starting_structure": "a guess, made by putting other elements into another crystal's structure, with its cell estimated from like compounds, by learned potentials and a fit to DFT's volumes"}, "values": {"band_gap_eV": 2.12, "gap_type": "indirect", "valence_top_at": "A", "conduction_bottom_at": "Γ", "least_direct_gap_eV": 2.3, "least_direct_gap_at": "Γ", "band_gap_with_spin_orbit_eV": 2.1, "least_direct_gap_with_spin_orbit_eV": 2.29}, "ground_state": {"method": "r²SCAN", "program": "dft", "energy_above_hull_meV_per_atom": 0, "band_gap_eV": 1.69, "band_gap_with_spin_orbit_eV": 1.67, "magnetic_order": "none"}, "run_times": {"this_property": ["HSE06 single point with band energies (4 atoms, 135 k-points, bands at 6 k-points): 24 s on 16 vCPUs (Intel Xeon).", "HSE06 single point (4 atoms, 4×4×4 k-mesh): 6 s on 16 vCPUs (Intel Xeon).", "HSE06+SOC single point (4 atoms, 4×4×4 k-mesh): 2.7 min on 16 vCPUs (Intel Xeon).", "Together these used 51 vCPU-minutes."]}}